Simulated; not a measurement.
{"material": "Fm-3m Mg₂Sn(111) on R-3m B₆O(0001)", "family": "junctions of semiconductors and insulators", "design": {"substrate": "B6O", "film": "Mg2Sn", "fit": 1}, "method": "One abrupt interface between two stoichiometric slabs in vacuum, at 0 K, with the film strained to the substrate. Indices are on the axes of each space group's standard setting. Each crystal was relaxed beforehand in r²SCAN+rVV10 in VASP. The learned potential PET-MAD ranked its faces and endings, and with D3 chose the arrangement, and but for magnetic metals and some other magnets set the film's thinning and inner displacements and each slab's far face, which DFT holds as they are. r²SCAN+rVV10 in our DFT code (PAW, 480 eV, dipole correction) relaxed up to 6 Å on each side of the interface, and the same atoms of each slab alone, for up to three pairs of endings. The values are those of the pair with the highest work of separation less the cost of its two cuts, which is the potential's less what the bare slabs gain in DFT. Band edges are those of the unstrained bulk crystals in HSE06, plus any spin–orbit shift from r²SCAN in VASP, lined up by the atoms' potentials in each slab's middle, and followed to the interface along any field there.", "check_against_measurements": {"summary": "The valence offsets were compared with published measurements on 103 pairs, whatever face was measured, and the conduction offsets on 40, many of them derived from measured gaps. They were 0.91 and 0.93 eV off (root mean square). Half of the valence offsets were within 0.38 eV, but 19 missed by over 1 eV, and the worst by 3.9 eV. Sorted afterwards, those with a face that is said to be made neutral by a partly filled plane, or with a warning of a field, did no better than predicting no change, and those with a gap of over 6 eV were about 1.2 eV off. The work and the dipole are unchecked. About a fifth of the library was added after this comparison: most of its magnets, ordered alloys and semimetals, every crystal of over 24 atoms, and those with Pr, Nd or a noble gas.", "properties": {"valence offset": {"bar": "missed, with a mean error in a change of 0.92 eV, against a bar of 0.35 and 1.76 for predicting no change", "least_change_taken_as_resolved": "0.95 eV"}, "conduction offset": {"bar": "missed, with a mean error in a change of 0.70 eV, against a bar of 0.35 and 1.42 for predicting no change", "least_change_taken_as_resolved": "0.95 eV"}}}, "known_limit": "Our DFT code often warns that a k-mesh, which is shifted off Γ, lacks the crystal's symmetry. For 107 bulk crystals with that warning, the HSE06 gaps were within 0.1 eV of VASP's. Its effect on the slabs is untested.", "warnings": ["Nothing tests how far the two crystals would react in time, or whether this interface could be grown. Other faces, endings or oxygen contents can give very different values."], "caution": "Some of these results are doubtful; see the notes after them.", "substrate": {"formula": "B6O", "space_group": "R-3m", "lattice_lengths_A": [5.373, 5.373, 12.259], "face": "(0001)", "cells_in_the_ending": 1, "outer_planes_before_relaxing": "B₃, B₃O at 1.0 Å, B₃O at 1.8 Å, B₃ at 2.8 Å", "on_the_relaxed_bare_face": "each element's outermost atom lies at a depth of 0.0 Å for B and 0.8 Å for O", "hse06_gap_eV": 2.8, "r2scan_rvv10_gap_without_spin_orbit_coupling_eV": 2.11, "spin_orbit_coupling_included": false, "bare_ionisation_energy_eV": 7.45, "bare_electron_affinity_eV": 4.65}, "film": {"formula": "Mg2Sn", "space_group": "Fm-3m", "lattice_lengths_A": [6.737, 6.737, 6.737], "face": "(111)", "cells_in_the_ending": 1, "outer_planes_before_relaxing": "Mg, Sn at 1.0 Å, Mg at 1.9 Å", "on_the_relaxed_bare_face": "each element's outermost atom lies at a depth of 0.0 Å for Mg and 0.7 Å for Sn", "note": "The lattice lengths are the unstrained crystal's, and the bare levels the strained film's.", "hse06_gap_eV": 0.04, "r2scan_rvv10_gap_without_spin_orbit_coupling_eV": 0.2, "spin_orbit_coupling_included": true, "bare_ionisation_energy_eV": 3.0, "bare_electron_affinity_eV": 2.96}, "fit": "4 cells of Mg₂Sn(111) on 3 of B₆O(0001), with [1-10] along [1-100], in 75.0 Å² and 240 atoms; the film is strained by −2.3% and −2.3% in the plane and +1.2% along its normal", "values": {"valence_offset_eV": 2.38, "conduction_offset_eV": -0.38, "work_of_separation_J_per_m2": 1.8, "shortest_distance_across_A": 2.22, "interface_dipole_eV": -2.07, "alignment": "straddling (type I), with the lower conduction edge in Mg₂Sn and the higher valence edge in Mg₂Sn"}, "standard_errors": {}, "definitions": {"valence_offset_eV": "The film's valence edge less the substrate's.", "conduction_offset_eV": "The film's conduction edge less the substrate's.", "work_of_separation_J_per_m2": "The energy to part the interface into two relaxed slabs, with the film still strained.", "shortest_distance_across_A": "The shortest distance between an atom of the substrate and one of the film.", "interface_dipole_eV": "How far joining raises the film's levels against the substrate's, from where a common vacuum level puts them."}, "search": ["the learned potential PET-MAD, with D3's dispersion, relaxed 32 placings, and has a work of separation of 1.79 J/m² for this one", "B₆O ends, before relaxing and in one cell of its face, in B₃, B₃O at 1.0 Å, B₃O at 1.8 Å, B₃ at 2.8 Å", "Mg₂Sn ends, before relaxing and in one cell of its face, in Mg, Sn at 1.0 Å, Mg at 1.9 Å"], "other_endings": [], "bonding": "shortest distance across 2.22 Å (Mg–B, the film's atom first); contacts within 1.17 times their covalent radii and 0.7 Å of both atoms' shortest: Mg–B 8.0 per nm² at 2.22–2.46 Å, Sn–B 5.3 per nm² at 2.31–2.53 Å, Mg–O 1.3 per nm² at 2.32 Å", "structure": {"cell_A": [[0.0, 9.306, 0.0], [-8.059, -4.653, 0.0], [0.0, 0.0, 51.2]], "symbols": "B B B O B B B B B B O B B B B B B O B B B B B B O B B B B B B O B B B B B B O B B B B B B O B B B B B B O B B B B B B O B B B B B B O B B B B B B O B B B B B B O B B B B B B O B B B B B B O B B B B B B O B B B B B B O B B B B B B O B B B B B B O B B B B B B O B B B B B B O B B B B B B O B B B B B B O B B B B B B O B B B B B B O B B B Mg Sn Mg Mg Sn Mg Mg Sn Mg Mg Sn Mg Mg Sn Mg Mg Sn Mg Mg Sn Mg Mg Sn Mg Mg Sn Mg Mg Sn Mg Mg Sn Mg Mg Sn Mg Mg Sn Mg Mg Sn Mg Mg Sn Mg Mg Sn Mg Mg Sn Mg Mg Sn Mg Mg Sn Mg Mg Sn Mg Mg Sn Mg Mg Sn Mg Mg Sn Mg Mg Sn Mg", "substrate_atoms": 168, "positions_from_the_learned_potential_A": [[-2.69, 2.49, 6.51], [-3.5, 1.08, 6.51], [-1.87, 1.08, 6.51], [-5.37, 3.1, 7.26], [-5.37, 4.55, 7.47], [-6.63, 2.38, 7.47], [-4.11, 2.38, 7.47], [-2.69, 3.2, 8.13], [-4.12, 0.73, 8.13], [-1.25, 0.73, 8.13], [-5.37, 0.0, 8.42], [-2.69, 0.53, 9.16], [-1.8, 2.06, 9.16], [-3.57, 2.06, 9.16], [-5.37, 4.13, 10.47], [-6.26, 2.59, 10.47], [-4.48, 2.59, 10.47], [-5.37, 0.0, 11.3], [-5.37, 1.47, 11.53], [-3.96, 3.92, 11.53], [-6.78, 3.92, 11.53], [-2.69, 0.08, 12.17], [-1.41, 2.29, 12.17], [-3.96, 2.29, 12.17], [-2.69, 1.55, 12.4], [-5.37, 2.07, 13.23], [-4.48, 3.62, 13.23], [-6.26, 3.62, 13.23], [-5.37, 1.03, 14.56], [-3.58, 4.14, 14.56], [-7.17, 4.14, 14.56], [-2.69, 1.55, 15.39], [-2.69, 3.02, 15.61], [-3.96, 0.82, 15.61], [-1.41, 0.82, 15.61], [-5.37, 1.63, 16.26], [-4.1, 3.84, 16.26], [-6.65, 3.84, 16.26], [-5.37, 3.1, 16.49], [-2.69, 3.63, 17.31], [-4.49, 0.51, 17.32], [-0.89, 0.51, 17.31], [-2.68, 2.59, 18.62], [-3.57, 1.05, 18.62], [-1.79, 1.05, 18.61], [-5.38, 3.1, 19.47], [-5.38, 4.56, 19.73], [-6.66, 2.35, 19.69], [-4.09, 2.38, 19.68], [-2.68, 3.18, 20.32], [-4.07, 0.76, 20.34], [-1.25, 0.74, 20.3], [-5.35, 0.01, 20.53], [-2.64, 0.59, 21.36], [-1.74, 2.1, 21.37], [-3.51, 2.08, 21.37], [-5.37, -2.16, 6.51], [-6.19, -3.57, 6.51], [-4.56, 5.73, 6.51], [-8.06, -1.55, 7.26], [-8.06, -0.1, 7.47], [-1.26, 2.38, 7.47], [-6.8, -2.28, 7.47], [-5.37, -1.45, 8.13], [-6.8, -3.92, 8.13], [-3.94, 5.38, 8.13], [-8.06, -4.65, 8.42], [-5.37, 5.19, 9.16], [-4.49, -2.59, 9.16], [-6.25, -2.59, 9.16], [-8.06, -0.52, 10.47], [-0.89, 2.59, 10.47], [-7.17, -2.06, 10.47], [-8.06, 4.65, 11.3], [-8.06, -3.18, 11.53], [-6.65, -0.74, 11.53], [-1.41, 3.92, 11.53], [-5.37, 4.73, 12.17], [-4.1, 6.94, 12.17], [-6.65, -2.37, 12.17], [-5.37, -3.1, 12.4], [-8.06, -2.58, 13.23], [-7.17, -1.04, 13.23], [-0.89, 3.62, 13.23], [-8.06, -3.63, 14.56], [-6.26, -0.51, 14.56], [-1.8, 4.14, 14.56], [-5.37, -3.1, 15.39], [-5.37, -1.63, 15.61], [-6.65, -3.84, 15.61], [-4.1, 5.47, 15.61], [-8.06, -3.02, 16.26], [-6.78, -0.82, 16.26], [-1.27, 3.84, 16.26], [-8.06, -1.55, 16.49], [-5.37, -1.03, 17.31], [-7.17, 5.16, 17.32], [-3.58, 5.16, 17.32], [-5.37, -2.09, 18.61], [-6.26, 5.67, 18.65], [-4.48, 5.67, 18.64], [-8.05, -1.55, 19.36], [-8.06, -0.08, 19.64], [-1.25, 2.38, 19.63], [-6.78, -2.29, 19.64], [-5.38, -1.45, 20.29], [-6.8, -3.92, 20.37], [-3.99, 5.41, 20.36], [-8.05, 4.64, 20.59], [-5.4, 5.26, 21.48], [-4.55, -2.57, 21.35], [-6.3, -2.52, 21.35], [-8.06, 2.49, 6.51], [-0.82, 5.73, 6.51], [-7.25, 1.08, 6.51], [-2.69, -1.55, 7.26], [-2.69, -0.1, 7.47], [-3.94, -2.27, 7.47], [-1.43, 7.03, 7.47], [-0.0, 7.86, 8.13], [-1.43, 5.38, 8.13], [-6.63, 0.73, 8.13], [-2.69, 4.65, 8.42], [-8.06, 0.53, 9.16], [-7.18, 2.06, 9.16], [-0.88, 6.71, 9.16], [-2.69, -0.52, 10.47], [-3.58, -2.06, 10.47], [-1.8, 7.24, 10.47], [-2.69, 4.65, 11.3], [-2.69, 6.12, 11.53], [-1.27, -0.74, 11.53], [-4.1, -0.74, 11.53], [-8.06, 0.08, 12.17], [-6.78, 2.29, 12.17], [-1.27, 6.94, 12.17], [-8.06, 1.55, 12.4], [-2.69, 6.73, 13.23], [-1.8, -1.04, 13.23], [-3.58, -1.04, 13.23], [-2.69, 5.68, 14.56], [-0.89, -0.51, 14.56], [-4.48, -0.51, 14.56], [-8.06, 1.55, 15.39], [-8.06, 3.02, 15.61], [-1.27, 5.47, 15.61], [-6.78, 0.82, 15.61], [-2.69, 6.28, 16.26], [-1.41, 8.49, 16.26], [-3.96, -0.82, 16.26], [-2.69, -1.55, 16.49], [-0.01, 8.28, 17.32], [-1.8, 5.17, 17.32], [-6.27, 0.52, 17.31], [-0.01, 7.24, 18.65], [-0.9, 5.7, 18.64], [-7.18, 1.05, 18.62], [-2.69, -1.55, 19.45], [-2.67, -0.07, 19.67], [-3.97, -2.28, 19.66], [-1.42, 7.03, 19.72], [-8.06, 3.17, 20.39], [-1.41, 5.39, 20.34], [-6.63, 0.72, 20.31], [-2.69, 4.67, 20.65], [-8.04, 0.46, 21.37], [-7.17, 2.0, 21.39], [-0.83, 6.66, 21.49], [-5.04, 4.88, 44.69], [-2.36, 4.87, 43.96], [-3.7, -2.1, 42.86], [-2.36, 4.88, 40.99], [-3.7, -2.1, 39.97], [-5.04, 4.88, 38.96], [-3.7, -2.1, 37.03], [-5.04, 4.88, 36.03], [-2.36, 4.88, 35.03], [-5.05, 4.88, 33.09], [-2.36, 4.88, 32.09], [-3.7, -2.1, 31.09], [-2.36, 4.88, 29.16], [-3.7, -2.1, 28.16], [-5.05, 4.91, 27.14], [-3.53, 7.25, 25.33], [-4.82, 5.12, 23.9], [-2.13, 4.92, 22.88], [-5.04, 0.22, 44.69], [-2.36, 0.22, 43.96], [-3.7, 2.55, 42.86], [-2.36, 0.22, 40.99], [-3.7, 2.55, 39.97], [-5.04, 0.22, 38.96], [-3.7, 2.55, 37.03], [-5.04, 0.22, 36.03], [-2.36, 0.22, 35.03], [-5.05, 0.22, 33.09], [-2.36, 0.22, 32.09], [-3.7, 2.55, 31.09], [-2.36, 0.22, 29.16], [-3.7, 2.55, 28.16], [-5.04, 0.23, 27.17], [-3.76, 2.77, 25.32], [-4.85, 0.26, 24.41], [-2.1, 1.08, 23.57], [-1.01, 7.2, 44.69], [-6.39, 2.55, 43.96], [-7.73, -4.43, 42.86], [-6.39, 2.55, 40.99], [-7.73, -4.43, 39.97], [-1.01, 7.2, 38.96], [-7.73, -4.43, 37.03], [-1.01, 7.2, 36.03], [-6.39, 2.55, 35.03], [-1.02, 7.2, 33.09], [-6.39, 2.55, 32.09], [-7.73, -4.43, 31.09], [-6.39, 2.55, 29.16], [-7.73, -4.43, 28.16], [-0.96, 7.21, 27.09], [-7.48, -4.18, 25.01], [-0.74, 7.37, 23.99], [-5.42, 2.56, 22.74], [-1.01, 2.55, 44.69], [-6.39, -2.11, 43.96], [-7.73, 0.22, 42.86], [-6.39, -2.1, 40.99], [-7.73, 0.22, 39.97], [-1.01, 2.55, 38.96], [-7.73, 0.22, 37.03], [-1.01, 2.55, 36.03], [-6.39, -2.1, 35.03], [-1.02, 2.55, 33.09], [-6.39, -2.1, 32.09], [-7.73, 0.22, 31.09], [-6.39, -2.1, 29.16], [-7.73, 0.22, 28.16], [-1.04, 2.52, 27.17], [-7.59, 0.26, 25.08], [-7.91, -1.59, 22.73], [-3.17, -1.33, 22.55]], "relaxed_positions_A": [[-2.69, 2.49, 6.51], [-3.5, 1.08, 6.51], [-1.87, 1.08, 6.51], [-5.37, 3.1, 7.26], [-5.37, 4.55, 7.47], [-6.63, 2.38, 7.47], [-4.11, 2.38, 7.47], [-2.69, 3.2, 8.13], [-4.12, 0.73, 8.13], [-1.25, 0.73, 8.13], [-5.37, 0.0, 8.42], [-2.69, 0.53, 9.16], [-1.8, 2.06, 9.16], [-3.57, 2.06, 9.16], [-5.37, 4.13, 10.47], [-6.26, 2.59, 10.47], [-4.48, 2.59, 10.47], [-5.37, 0.0, 11.3], [-5.37, 1.47, 11.53], [-3.96, 3.92, 11.53], [-6.78, 3.92, 11.53], [-2.69, 0.08, 12.17], [-1.41, 2.29, 12.17], [-3.96, 2.29, 12.17], [-2.69, 1.55, 12.4], [-5.37, 2.07, 13.23], [-4.48, 3.62, 13.23], [-6.26, 3.62, 13.23], [-5.37, 1.03, 14.56], [-3.58, 4.14, 14.56], [-7.17, 4.14, 14.56], [-2.69, 1.55, 15.39], [-2.69, 3.02, 15.61], [-3.96, 0.82, 15.61], [-1.41, 0.82, 15.61], [-5.37, 1.63, 16.26], [-4.1, 3.84, 16.26], [-6.65, 3.84, 16.26], [-5.37, 3.1, 16.49], [-2.68, 3.63, 17.31], [-4.48, 0.52, 17.33], [-0.89, 0.52, 17.31], [-2.67, 2.59, 18.63], [-3.56, 1.05, 18.66], [-1.78, 1.04, 18.64], [-5.36, 3.11, 19.48], [-5.37, 4.57, 19.76], [-6.65, 2.36, 19.7], [-4.07, 2.39, 19.71], [-2.65, 3.2, 20.32], [-4.06, 0.78, 20.38], [-1.23, 0.75, 20.34], [-5.34, 0.02, 20.53], [-2.61, 0.6, 21.41], [-1.71, 2.12, 21.35], [-3.5, 2.15, 21.42], [-5.37, -2.16, 6.51], [-6.19, -3.57, 6.51], [-4.56, 5.73, 6.51], [-8.06, -1.55, 7.26], [-8.06, -0.1, 7.47], [-1.26, 2.38, 7.47], [-6.8, -2.28, 7.47], [-5.37, -1.45, 8.13], [-6.8, -3.92, 8.13], [-3.94, 5.38, 8.13], [-8.06, -4.65, 8.42], [-5.37, 5.19, 9.16], [-4.49, -2.59, 9.16], [-6.25, -2.59, 9.16], [-8.06, -0.52, 10.47], [-0.89, 2.59, 10.47], [-7.17, -2.06, 10.47], [-8.06, 4.65, 11.3], [-8.06, -3.18, 11.53], [-6.65, -0.74, 11.53], [-1.41, 3.92, 11.53], [-5.37, 4.73, 12.17], [-4.1, 6.94, 12.17], [-6.65, -2.37, 12.17], [-5.37, -3.1, 12.4], [-8.06, -2.58, 13.23], [-7.17, -1.04, 13.23], [-0.89, 3.62, 13.23], [-8.06, -3.63, 14.56], [-6.26, -0.51, 14.56], [-1.8, 4.14, 14.56], [-5.37, -3.1, 15.39], [-5.37, -1.63, 15.61], [-6.65, -3.84, 15.61], [-4.1, 5.47, 15.61], [-8.06, -3.02, 16.26], [-6.78, -0.82, 16.26], [-1.27, 3.84, 16.26], [-8.06, -1.55, 16.49], [-5.37, -1.03, 17.31], [-7.16, 5.16, 17.32], [-3.57, 5.16, 17.32], [-5.35, -2.08, 18.62], [-6.25, 5.68, 18.66], [-4.47, 5.68, 18.66], [-8.03, -1.54, 19.38], [-8.04, -0.08, 19.65], [-1.23, 2.38, 19.66], [-6.77, -2.28, 19.67], [-5.36, -1.45, 20.31], [-6.78, -3.91, 20.39], [-3.98, 5.42, 20.39], [-8.04, 4.66, 20.61], [-5.39, 5.28, 21.52], [-4.5, -2.54, 21.36], [-6.28, -2.52, 21.36], [-8.06, 2.49, 6.51], [-0.82, 5.73, 6.51], [-7.25, 1.08, 6.51], [-2.69, -1.55, 7.26], [-2.69, -0.1, 7.47], [-3.94, -2.27, 7.47], [-1.43, 7.03, 7.47], [-0.0, 7.86, 8.13], [-1.43, 5.38, 8.13], [-6.63, 0.73, 8.13], [-2.69, 4.65, 8.42], [-8.06, 0.53, 9.16], [-7.18, 2.06, 9.16], [-0.88, 6.71, 9.16], [-2.69, -0.52, 10.47], [-3.58, -2.06, 10.47], [-1.8, 7.24, 10.47], [-2.69, 4.65, 11.3], [-2.69, 6.12, 11.53], [-1.27, -0.74, 11.53], [-4.1, -0.74, 11.53], [-8.06, 0.08, 12.17], [-6.78, 2.29, 12.17], [-1.27, 6.94, 12.17], [-8.06, 1.55, 12.4], [-2.69, 6.73, 13.23], [-1.8, -1.04, 13.23], [-3.58, -1.04, 13.23], [-2.69, 5.68, 14.56], [-0.89, -0.51, 14.56], [-4.48, -0.51, 14.56], [-8.06, 1.55, 15.39], [-8.06, 3.02, 15.61], [-1.27, 5.47, 15.61], [-6.78, 0.82, 15.61], [-2.69, 6.28, 16.26], [-1.41, 8.49, 16.26], [-3.96, -0.82, 16.26], [-2.69, -1.55, 16.49], [-0.01, 8.28, 17.33], [-1.8, 5.18, 17.32], [-6.26, 0.52, 17.3], [-0.01, 7.25, 18.67], [-0.9, 5.71, 18.66], [-7.17, 1.06, 18.62], [-2.67, -1.54, 19.5], [-2.66, -0.06, 19.73], [-3.96, -2.28, 19.7], [-1.41, 7.03, 19.78], [-8.04, 3.16, 20.42], [-1.38, 5.4, 20.38], [-6.63, 0.73, 20.29], [-2.67, 4.67, 20.66], [-8.0, 0.45, 21.34], [-7.13, 2.01, 21.36], [-0.79, 6.64, 21.52], [-5.53, 4.51, 44.66], [-2.84, 4.51, 43.94], [-4.18, -2.47, 42.84], [-2.84, 4.51, 40.96], [-4.19, -2.47, 39.94], [-5.53, 4.51, 38.94], [-4.19, -2.47, 37.0], [-5.53, 4.51, 36.0], [-2.84, 4.51, 35.0], [-5.53, 4.51, 33.07], [-2.84, 4.51, 32.07], [-4.19, -2.47, 31.06], [-2.85, 4.51, 29.13], [-4.19, -2.47, 28.13], [-5.57, 4.6, 27.16], [-4.12, 6.82, 25.2], [-5.75, 4.82, 24.06], [-3.15, 4.48, 22.92], [-5.53, -0.15, 44.66], [-2.84, -0.15, 43.94], [-4.18, 2.18, 42.84], [-2.84, -0.14, 40.96], [-4.19, 2.18, 39.94], [-5.53, -0.14, 38.94], [-4.19, 2.18, 37.0], [-5.53, -0.14, 36.0], [-2.84, -0.14, 35.0], [-5.53, -0.14, 33.07], [-2.84, -0.14, 32.07], [-4.19, 2.18, 31.06], [-2.85, -0.14, 29.13], [-4.19, 2.18, 28.13], [-5.5, -0.14, 27.15], [-4.39, 2.47, 25.39], [-5.25, -0.05, 24.35], [-2.27, 1.42, 23.64], [-1.5, 6.83, 44.66], [-6.87, 2.18, 43.94], [-8.21, -4.8, 42.84], [-6.87, 2.18, 40.96], [-8.22, -4.8, 39.94], [-1.5, 6.84, 38.94], [-8.22, -4.8, 37.0], [-1.5, 6.83, 36.0], [-6.87, 2.18, 35.0], [-1.5, 6.84, 33.07], [-6.87, 2.18, 32.07], [-8.22, -4.8, 31.06], [-6.88, 2.18, 29.13], [-8.22, -4.8, 28.13], [-1.48, 6.8, 27.1], [-8.27, -5.01, 25.14], [-1.38, 6.57, 23.98], [-5.45, 2.3, 22.78], [-1.5, 2.18, 44.66], [-6.87, -2.47, 43.94], [-8.21, -0.15, 42.84], [-6.87, -2.47, 40.96], [-8.22, -0.14, 39.94], [-1.5, 2.18, 38.94], [-8.22, -0.14, 37.0], [-1.5, 2.18, 36.0], [-6.87, -2.47, 35.0], [-1.5, 2.18, 33.07], [-6.87, -2.47, 32.07], [-8.22, -0.14, 31.06], [-6.88, -2.47, 29.13], [-8.22, -0.14, 28.13], [-1.54, 2.12, 26.88], [-7.98, -0.15, 25.2], [-7.88, -1.47, 22.66], [-3.26, -1.21, 22.69]], "largest_force_eV_per_A": 0.074}, "notes_on_the_results": {"warnings": ["The slab of B₆O carries a field, by which its levels are put 0.16 eV higher at the interface than in its middle. The values are less sure for that.", "Alone, the slab of B₆O has states deep in its gap, as a face that isn't fully reconstructed does. Its bare levels, the dipole and the work may therefore be far from a real surface's, and so may the line-up where the crystals hardly bond.", "r²SCAN all but closes Mg₂Sn's gap, so its edges are less sure.", "The joined cell has rearranged, moving an atom of Mg in Mg₂Sn by 3.9 Å, and another search could end elsewhere.", "The crystals have begun to react or mix, and the values include that. These atoms have lost at least half of their shortest bonds to their own crystal, and are bonded to the other: 1 Sn of Mg₂Sn (from Mg to B)."]}, "run_times": ["structure search with the learned potential PET-MAD and D3 (240 atoms): 651 s on 16 vCPUs (AMD EPYC).", "r²SCAN+rVV10 potentials and edges of a bulk crystal in our DFT code, 2 runs (3 to 14 atoms): 4 s each on 16 vCPUs (AMD EPYC).", "HSE06 band edges of a bulk crystal in our DFT code, 2 runs (3 to 14 atoms): 6 to 8 s each on 16 vCPUs (AMD EPYC, Intel Xeon).", "r²SCAN+rVV10 relaxation of a slab in our DFT code, 3 runs (72 to 240 atoms): 38 to 931 s each on 16 vCPUs (Intel Xeon).", "r²SCAN+rVV10 single point of a slab in our DFT code, 3 runs (72 to 240 atoms): 42 to 746 s each on 16 vCPUs (Intel Xeon)."]}